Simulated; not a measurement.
{"series": "Mg clusters on bare rutile TiO₂(110)", "what_changes": "the number of atoms", "about": "These values are gathered from the members' own records, and the series may have further members that aren't given here. A pair of members is compared in the methods that have both. The methods disagree on it if two put it in opposite orders, each by more than any stated margin, and it's otherwise too close to tell if one is within that margin. Signs are counted likewise. A percentage is null where the mean size is within the margin. Agreement between methods doesn't show that they're right.", "quantities": [{"quantity": "binding of the last atom, against a lone adatom, in eV", "methods_and_checks": ["Slab DFT in our DFT code, on the lowest flat and heaped clusters that a search with learned potentials and DFT found. Each semilocal method relaxed those, and any hybrid's or VASP's values are single points. A positive binding is a gain. One that breaks or much stretches a bond of the slab counts as reacted, and is used only where no other was found, or where most clusters react. A cluster is heaped if an atom sits on top of others, or stands over 1.2 Å above one and clearly further from the slab, so an upright one counts. Any other is called flat, and can be tilted, puckered or even three-dimensional. Either may be a saddle. This method missed our own marks against measurements. In r²SCAN+rVV10, dimers' binding on metals had a median error of 47% (0.09 eV; always guessing the measured median gives 34%), too strong in 6 of 14, with the right sign in 10 of 11 changes over 0.1 eV. Lone atoms' binding, nearly all on metals, had a median error of 26% (0.53 eV; always guessing the measured median gives 15%), too strong in 21 of 26, with the right sign in 48 of 62 changes over 0.1 eV. Whether the flat cluster of six is the lower gave the observed wetting in 50 of 59 pairs, and wrongly said 'wets' in 9 and 'does not wet' in 0, while guessing that metals alone are wetted gets 50. No nitride, silica or passivated face was among these. The search can miss a form's lowest cluster, and the slab, its mesh or a sheet's cell can be too small. A search of twice the effort from another seed, on 25 random pairs whose surface mostly stays intact, ended over 0.1 eV lower for 8 of 129 structures and as much higher for 1 (by at most 1.2 eV, or 11% of that one's binding against free atoms). It found 6 forms that the first hadn't, and missed 3. With a denser mesh (and a metal one layer thicker) or a wider sheet, the binding per atom of 12 clusters of four against free atoms moved by at most 0.09 eV (2%). Heaped less flat moved by at most 0.11 eV (10% of its mean size), but for one case whose new search missed the lowest heap, by 2.0 eV."], "members": [{"member": "2 atoms", "note": "Its own record lists doubts.", "r²SCAN+rVV10": 0.15, "PBEsol": 0.03, "rev-vdW-DF2": 0.09, "HSE06+D3(BJ)": 0.95}, {"member": "3 atoms", "note": "Its own record lists doubts.", "r²SCAN+rVV10": -0.23, "PBEsol": -0.43, "rev-vdW-DF2": -0.47}, {"member": "4 atoms", "note": "Its own record lists doubts.", "r²SCAN+rVV10": -0.41, "PBEsol": -0.4, "rev-vdW-DF2": -0.46}, {"member": "5 atoms", "note": "Its own record lists doubts.", "r²SCAN+rVV10": -0.57, "PBEsol": -0.58, "rev-vdW-DF2": -0.67}, {"member": "6 atoms", "note": "Its own record lists doubts.", "r²SCAN+rVV10": -0.6, "PBEsol": -0.84, "rev-vdW-DF2": -0.75}], "agreement": {"margin": 0.05, "all methods": {"on_each_member's_sign": {"agree": 4, "disagree": 0, "too_close_to_tell": 1}, "on_each_pair's_order": {"agree": 8, "disagree": 0, "too_close_to_tell": 2}}, "PBEsol against r²SCAN+rVV10": {"on_each_member's_sign": {"agree": 4, "disagree": 0, "too_close_to_tell": 1}, "on_each_pair's_order": {"agree": 8, "disagree": 0, "too_close_to_tell": 2}, "mean_difference": -0.112, "mean_absolute_difference_as_percent_of_the_mean_size": 29.6, "mean_absolute_difference_in_changes_between_members_as_percent_of_their_mean_size": 37.5}, "rev-vdW-DF2 against r²SCAN+rVV10": {"on_each_member's_sign": {"agree": 5, "disagree": 0}, "on_each_pair's_order": {"agree": 8, "disagree": 0, "too_close_to_tell": 2}, "mean_difference": -0.12, "mean_absolute_difference_as_percent_of_the_mean_size": 30.6, "mean_absolute_difference_in_changes_between_members_as_percent_of_their_mean_size": 25.5}}}, {"quantity": "energy per atom over the bulk metal, in eV", "methods_and_checks": ["Slab DFT in our DFT code, on the lowest flat and heaped clusters that a search with learned potentials and DFT found. Each semilocal method relaxed those, and any hybrid's or VASP's values are single points. A positive binding is a gain. One that breaks or much stretches a bond of the slab counts as reacted, and is used only where no other was found, or where most clusters react. A cluster is heaped if an atom sits on top of others, or stands over 1.2 Å above one and clearly further from the slab, so an upright one counts. Any other is called flat, and can be tilted, puckered or even three-dimensional. Either may be a saddle. This method missed our own marks against measurements. In r²SCAN+rVV10, dimers' binding on metals had a median error of 47% (0.09 eV; always guessing the measured median gives 34%), too strong in 6 of 14, with the right sign in 10 of 11 changes over 0.1 eV. Lone atoms' binding, nearly all on metals, had a median error of 26% (0.53 eV; always guessing the measured median gives 15%), too strong in 21 of 26, with the right sign in 48 of 62 changes over 0.1 eV. Whether the flat cluster of six is the lower gave the observed wetting in 50 of 59 pairs, and wrongly said 'wets' in 9 and 'does not wet' in 0, while guessing that metals alone are wetted gets 50. No nitride, silica or passivated face was among these. The search can miss a form's lowest cluster, and the slab, its mesh or a sheet's cell can be too small. A search of twice the effort from another seed, on 25 random pairs whose surface mostly stays intact, ended over 0.1 eV lower for 8 of 129 structures and as much higher for 1 (by at most 1.2 eV, or 11% of that one's binding against free atoms). It found 6 forms that the first hadn't, and missed 3. With a denser mesh (and a metal one layer thicker) or a wider sheet, the binding per atom of 12 clusters of four against free atoms moved by at most 0.09 eV (2%). Heaped less flat moved by at most 0.11 eV (10% of its mean size), but for one case whose new search missed the lowest heap, by 2.0 eV."], "members": [{"member": "2 atoms", "note": "Its own record lists doubts.", "r²SCAN+rVV10": -0.73, "PBEsol": -0.63, "rev-vdW-DF2": -0.85}, {"member": "3 atoms", "note": "Its own record lists doubts.", "r²SCAN+rVV10": -0.63, "PBEsol": -0.49, "rev-vdW-DF2": -0.68}, {"member": "4 atoms", "note": "Its own record lists doubts.", "r²SCAN+rVV10": -0.53, "PBEsol": -0.42, "rev-vdW-DF2": -0.59}, {"member": "5 atoms", "note": "Its own record lists doubts.", "r²SCAN+rVV10": -0.44, "PBEsol": -0.34, "rev-vdW-DF2": -0.5}, {"member": "6 atoms", "note": "Its own record lists doubts.", "r²SCAN+rVV10": -0.38, "PBEsol": -0.25, "rev-vdW-DF2": -0.42}], "agreement": {"margin": 0.04, "all methods": {"on_each_member's_sign": {"agree": 5, "disagree": 0}, "on_each_pair's_order": {"agree": 10, "disagree": 0}}, "PBEsol against r²SCAN+rVV10": {"on_each_member's_sign": {"agree": 5, "disagree": 0}, "on_each_pair's_order": {"agree": 10, "disagree": 0}, "mean_difference": 0.116, "mean_absolute_difference_as_percent_of_the_mean_size": 21.4, "mean_absolute_difference_in_changes_between_members_as_percent_of_their_mean_size": 12.4}, "rev-vdW-DF2 against r²SCAN+rVV10": {"on_each_member's_sign": {"agree": 5, "disagree": 0}, "on_each_pair's_order": {"agree": 10, "disagree": 0}, "mean_difference": -0.066, "mean_absolute_difference_as_percent_of_the_mean_size": 12.2, "mean_absolute_difference_in_changes_between_members_as_percent_of_their_mean_size": 19.1}}}, {"quantity": "heaped less flat, for the whole cluster (positive if flat is lower), in eV", "methods_and_checks": ["Slab DFT in our DFT code, on the lowest flat and heaped clusters that a search with learned potentials and DFT found. Each semilocal method relaxed those, and any hybrid's or VASP's values are single points. A positive binding is a gain. One that breaks or much stretches a bond of the slab counts as reacted, and is used only where no other was found, or where most clusters react. A cluster is heaped if an atom sits on top of others, or stands over 1.2 Å above one and clearly further from the slab, so an upright one counts. Any other is called flat, and can be tilted, puckered or even three-dimensional. Either may be a saddle. This method missed our own marks against measurements. In r²SCAN+rVV10, dimers' binding on metals had a median error of 47% (0.09 eV; always guessing the measured median gives 34%), too strong in 6 of 14, with the right sign in 10 of 11 changes over 0.1 eV. Lone atoms' binding, nearly all on metals, had a median error of 26% (0.53 eV; always guessing the measured median gives 15%), too strong in 21 of 26, with the right sign in 48 of 62 changes over 0.1 eV. Whether the flat cluster of six is the lower gave the observed wetting in 50 of 59 pairs, and wrongly said 'wets' in 9 and 'does not wet' in 0, while guessing that metals alone are wetted gets 50. No nitride, silica or passivated face was among these. The search can miss a form's lowest cluster, and the slab, its mesh or a sheet's cell can be too small. A search of twice the effort from another seed, on 25 random pairs whose surface mostly stays intact, ended over 0.1 eV lower for 8 of 129 structures and as much higher for 1 (by at most 1.2 eV, or 11% of that one's binding against free atoms). It found 6 forms that the first hadn't, and missed 3. With a denser mesh (and a metal one layer thicker) or a wider sheet, the binding per atom of 12 clusters of four against free atoms moved by at most 0.09 eV (2%). Heaped less flat moved by at most 0.11 eV (10% of its mean size), but for one case whose new search missed the lowest heap, by 2.0 eV."], "members": [{"member": "3 atoms", "note": "Its own record lists doubts.", "r²SCAN+rVV10": 1.03, "PBEsol": 0.91, "rev-vdW-DF2": 0.78}, {"member": "4 atoms", "note": "Its own record lists doubts.", "r²SCAN+rVV10": 0.79, "PBEsol": 0.83, "rev-vdW-DF2": 0.75, "HSE06+D3(BJ)": 0.52}, {"member": "5 atoms", "note": "Its own record lists doubts.", "r²SCAN+rVV10": -0.08, "PBEsol": -0.16, "rev-vdW-DF2": -0.15}, {"member": "6 atoms", "note": "Its own record lists doubts.", "r²SCAN+rVV10": 0.2, "PBEsol": 0.06, "rev-vdW-DF2": 0.17, "HSE06+D3(BJ)": -0.06}], "agreement": {"margin": 0.05, "all methods": {"on_each_member's_sign": {"agree": 3, "disagree": 1}, "on_each_pair's_order": {"agree": 5, "disagree": 0, "too_close_to_tell": 1}}, "PBEsol against r²SCAN+rVV10": {"on_each_member's_sign": {"agree": 4, "disagree": 0}, "on_each_pair's_order": {"agree": 6, "disagree": 0}, "mean_difference": -0.075, "mean_absolute_difference_as_percent_of_the_mean_size": 18.1, "mean_absolute_difference_in_changes_between_members_as_percent_of_their_mean_size": 14.8}, "rev-vdW-DF2 against r²SCAN+rVV10": {"on_each_member's_sign": {"agree": 4, "disagree": 0}, "on_each_pair's_order": {"agree": 5, "disagree": 0, "too_close_to_tell": 1}, "mean_difference": -0.0975, "mean_absolute_difference_as_percent_of_the_mean_size": 18.6, "mean_absolute_difference_in_changes_between_members_as_percent_of_their_mean_size": 17.6}, "HSE06+D3(BJ) against r²SCAN+rVV10": {"on_each_member's_sign": {"agree": 1, "disagree": 1}, "on_each_pair's_order": {"agree": 1, "disagree": 0}, "mean_difference": -0.265, "mean_absolute_difference_as_percent_of_the_mean_size": 53.5, "mean_absolute_difference_in_changes_between_members_as_percent_of_their_mean_size": 1.7}}}]}